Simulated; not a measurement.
{"formula": "Ba3CeMgS6", "space_group": "R-3c", "property": "magnetic ground state among collinear orders", "method": {"name": "r²SCAN+rVV10", "program": "dft", "known_error": "On compounds of Ce, Yb and the actinides in our tests, it told rightly whether a magnet has a net moment or is an antiferromagnet in 29 of 41, and gave moments to 30 of 43 that have no magnetic order. Its competing phases and elements may have used any of our builds. Put on one zero, their energies agreed within 0.13 meV per atom in nine of ten, but about one magnetic run in fifty ended in another state."}, "notes": ["r²SCAN leaves the 4f electron of trivalent Ce at the Fermi level, which can make an insulator a metal. A partly filled 4f shell has several states in r²SCAN, and a calculation can end in one that is up to 0.1 eV per atom above the lowest.", "The gap in r²SCAN+rVV10 is typically 20 to 30% too narrow, by our tests."], "caution": "Some of these results are doubtful; see the notes after them.", "structure": {"cell": {"a": 12.06, "c": 13.725}, "sites": [["Ba", "18e", 0.3797, 0, 0.25], ["Ce", "6a", 0, 0, 0.25], ["Mg", "6b", 0, 0, 0], ["S", "36f", 0.0257, 0.1812, 0.3829]], "relaxed_in": "r²SCAN+rVV10", "starting_structure": "a guess, made by putting other elements into another crystal's structure, and relaxing or resizing it with learned potentials"}, "values": {"magnetic_order": "none", "kind_of_order_is_decided_in_this_method": true, "net_moment_μB_per_formula_unit": 0.0}, "ground_state": {"method": "r²SCAN+rVV10", "program": "dft", "energy_above_hull_meV_per_atom": 0}, "notes_on_the_results": {"notes": ["No moments survive from a start with parallel spins.", "Its Ce comes out tetravalent, with no moment, which is doubtful in a compound without N, O, F or Cl: in our tests Ce was trivalent in all 30 such compounds that had a gap and a measured structure, though most of their formulas ask for that. So the real crystal, if it exists, may have moments on Ce, and then a narrower gap or none, whatever the method's usual error."]}}